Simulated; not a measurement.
{"property": "segregation of a dopant, solute or vacancy to a planar fault", "host": "Ru", "host_structure": "hcp", "fault": "top of the slip by 1/3[-1 2 -1 0] on (1 0 -1 0)", "guest": "Ge on a site of Ru", "series": ["Guests on sites of Ru at the top of the slip by 1/3[-1 2 -1 0] on (1 0 -1 0) in hcp Ru"], "definition": "A segregation energy is that of the cell with the guest at a site, less that with it at the reference, 10.2 Å from the fault's middle. A negative one means that the fault binds the guest. The crystal has slipped by 0.40 of the vector, where its energy is highest, so a negative one lowers the barrier to slip.", "method": "r²SCAN, with plane waves and PAW, in a fixed periodic cell of 144 sites, in which the faults lie 21 Å apart and the guest 10.1 Å from its images. The learned potential PET-MAD, which knows no charge, relaxed 15 starts, with the guest or its neighbours pushed off each site. r²SCAN relaxed every atom, from each ideal site, keeping each start's symmetry, with each atomic plane's centre held sideways. The plane waves faded out smoothly about a cutoff of 450 eV, with Gaussian smearing of 0.2 eV, and energies are taken to zero width. It was relaxed on 4×4×1 k-points, and its energy is on 6×6×2. The DFT code's search for lower electronic states ran on each final structure, on the coarser mesh, and included magnetic ones. PBEsol and RPBE repeated the main sites as single points on r²SCAN's structures, at 360 and 360 eV. The structures were scaled by 0.996 for PBEsol and 1.011 for RPBE, which brings the pure host to that functional's own volume. There is no spin–orbit coupling, and no vibration or temperature. Neighbours are listed out to 3.22 Å, or to 1.22 times the nearest one's distance if that is more.", "known_errors": "These segregation energies haven't been checked against measurements. Wider or longer cells, or denser k-meshes, moved the energies of ten substitutional solutes in nonmagnetic elemental metals by 0.005 eV (5%) on average, and at most by 0.02. Larger cells weren't tried in compounds. A search with three times the starts and no symmetry changed one of 13 cases drawn at random, none of them an interstitial, by over 0.01 eV. That was Ni in TiN, by 0.06, which can leave its site in several directions. A metal's expansion is an estimate, corrected by the finer mesh's stress and a guessed stiffness, and can differ by 0.05 Å from its relaxed structure's.", "segregation_energy_on_the_site_nearest_the_fault's_middle_eV": {"r2SCAN": -0.449, "PBEsol": -0.463, "RPBE": -0.432}, "agreement": "The methods agree on the sign. They span 0.031, or 7% of their mean size.", "lowest_site_near_the_fault": {"height_ang": -1.73, "segregation_energy_eV": {"r2SCAN": -0.73, "PBEsol": -0.734, "RPBE": -0.676}}, "sites": [{"height_ang": -0.83, "segregation_energy_eV": {"r2SCAN": -0.449, "PBEsol": -0.463, "RPBE": -0.432}, "r2SCAN": {"without_the_guest": {"neighbours_ang": "1 Ru at 2.570, 4 Ru at 2.678, 2 Ru at 2.704, 2 Ru at 2.724, 2 Ru at 2.911, 2 Ru at 3.152", "bader_charge_e": 0.0}, "neighbours_ang": "1 Ru at 2.522, 2 Ru at 2.678, 2 Ru at 2.683, 1 Ru at 2.706, 2 Ru at 2.732, 1 Ru at 2.743, 2 Ru at 2.969, 2 Ru at 3.219", "move_off_the_site_ang": 0.03, "bader_charge_e": 0.18, "segregation_on_the_coarser_mesh_eV": -0.457}}, {"height_ang": -1.73, "segregation_energy_eV": {"r2SCAN": -0.73, "PBEsol": -0.734, "RPBE": -0.676}, "r2SCAN": {"without_the_guest": {"neighbours_ang": "1 Ru at 2.570, 2 Ru at 2.589, 2 Ru at 2.639, 4 Ru at 2.678, 2 Ru at 2.704", "bader_charge_e": 0.0}, "neighbours_ang": "1 Ru at 2.530, 2 Ru at 2.612, 1 Ru at 2.681, 2 Ru at 2.694, 2 Ru at 2.700, 1 Ru at 2.711, 2 Ru at 2.754", "move_off_the_site_ang": 0.02, "bader_charge_e": 0.16, "segregation_on_the_coarser_mesh_eV": -0.751}}, {"height_ang": -3.2, "segregation_energy_eV": {"r2SCAN": -0.081}, "r2SCAN": {"without_the_guest": {"neighbours_ang": "2 Ru at 2.589, 4 Ru at 2.647, 2 Ru at 2.704, 4 Ru at 2.725", "bader_charge_e": 0.01}, "neighbours_ang": "2 Ru at 2.628, 4 Ru at 2.657, 2 Ru at 2.711, 1 Ru at 2.738, 1 Ru at 2.744, 1 Ru at 2.761, 1 Ru at 2.772", "move_off_the_site_ang": 0.05, "bader_charge_e": 0.2, "segregation_on_the_coarser_mesh_eV": -0.129}}, {"height_ang": -8.68, "segregation_energy_eV": {"r2SCAN": -0.011}, "r2SCAN": {"without_the_guest": {"neighbours_ang": "6 Ru at 2.642, 2 Ru at 2.696, 4 Ru at 2.704", "bader_charge_e": 0.0}, "neighbours_ang": "6 Ru at 2.664, 2 Ru at 2.718, 2 Ru at 2.728, 2 Ru at 2.733", "move_off_the_site_ang": 0.0, "bader_charge_e": 0.19, "segregation_on_the_coarser_mesh_eV": -0.021}}, {"height_ang": 10.25, "role": "the reference", "stands_at_eV": 0.0, "r2SCAN": {"without_the_guest": {"neighbours_ang": "6 Ru at 2.642, 6 Ru at 2.705", "bader_charge_e": 0.0}, "neighbours_ang": "6 Ru at 2.663, 2 Ru at 2.726, 4 Ru at 2.736", "move_off_the_site_ang": 0.01, "bader_charge_e": 0.18}}], "relaxation_volume_at_the_reference_from_the_cell's_pressure_r2SCAN_ang3": 1.0, "clean_fault_r2SCAN": {"energy_mJ_per_m2": 1213, "expansion_along_the_normal_ang": 0.19, "volume_for_each_site_ang3": 13.62}, "perfect_crystal_r2SCAN": {"space_group": "P6_3/mmc (194)", "unstrained_cell_to_which_the_indices_refer": {"a_ang": 2.704, "b_ang": 2.704, "c_ang": 4.263, "alpha": 90.0, "beta": 90.0, "gamma": 120.0}, "bulk_modulus_at_fixed_shape_and_sites_GPa": 338}, "structures_r2SCAN": {"about": "The atoms are those nearest the guest, in Å from it, with z along the fault's normal.", "cell_ang": [[5.409, -8.525, 0.0], [5.409, 8.525, 0.0], [0.27, 0.0, 21.272]], "at_a_height_of_-0.83_ang": ["Ge 0.000 0.000 0.000", "Ru 0.269 0.000 2.507", "Ru 1.329 2.157 -0.866", "Ru 1.329 -2.157 -0.866", "Ru -1.333 2.160 -0.871", "Ru -1.333 -2.160 -0.871", "Ru 2.706 0.000 0.057", "Ru -1.355 0.000 -2.372", "Ru -2.733 0.000 0.044", "Ru 1.350 0.000 -2.387", "Ru -1.108 2.185 1.676", "Ru -1.108 -2.185 1.676", "Ru 1.649 2.182 1.697", "Ru 1.649 -2.182 1.697", "Ru -2.430 0.000 2.590", "Ru -0.002 2.130 -3.144", "Ru -0.002 -2.130 -3.144", "Ru 2.978 0.000 2.591", "Ru 0.002 4.281 0.035", "Ru 0.002 -4.281 0.035", "Ru 0.269 2.135 4.034", "Ru 0.269 -2.135 4.034", "Ru 2.703 2.131 -3.134", "Ru 2.703 -2.131 -3.134", "Ru -2.706 -2.131 -3.136", "Ru -2.706 2.131 -3.136", "Ru -4.054 -2.131 -0.861", "Ru -4.054 2.131 -0.861", "Ru -3.793 -2.120 1.696", "Ru -3.793 2.120 1.696"], "at_the_reference": ["Ge 0.000 0.000 0.000", "Ru -1.355 -2.152 0.786", "Ru -1.355 2.152 0.786", "Ru 1.354 -2.152 0.786", "Ru 1.354 2.152 0.786", "Ru 0.000 -2.159 -1.561", "Ru 0.000 2.159 -1.561", "Ru -1.375 0.000 -2.354", "Ru 1.375 0.000 -2.354", "Ru 2.734 0.000 -0.004", "Ru -2.735 0.000 -0.004", "Ru 1.356 0.000 2.376", "Ru -1.357 0.000 2.377", "Ru 2.707 -2.141 -1.558", "Ru 2.707 2.141 -1.558", "Ru -2.708 -2.141 -1.557", "Ru -2.708 2.141 -1.557", "Ru 0.000 -2.132 3.132", "Ru 0.000 2.132 3.132", "Ru 0.000 4.249 0.010", "Ru 0.000 -4.249 0.010", "Ru -1.352 -2.136 -3.894", "Ru -1.352 2.136 -3.894", "Ru 1.352 -2.136 -3.894", "Ru 1.352 2.136 -3.894", "Ru 4.059 -2.137 0.783", "Ru 4.059 2.137 0.783", "Ru 2.706 -2.133 3.135", "Ru 2.706 2.133 3.135", "Ru -2.706 -2.133 3.135"]}, "run_times": ["r²SCAN relaxation of the perfect crystal, in the DFT code (2 atoms): 19 s on 8 vCPUs (AMD EPYC).", "r²SCAN single points of the perfect crystal, in the DFT code (18 atoms): 277 s on 8 vCPUs (AMD EPYC).", "r²SCAN relaxations and single points along a slip, in the DFT code (18 atoms): 1,127 s on 16 vCPUs (AMD EPYC).", "a search of a guest's sites and forms on the learned potential PET-MAD (144 atoms): 65 s on 16 vCPUs (AMD EPYC).", "r²SCAN runs of the wide cell without a guest, in the DFT code, 2 runs (144 atoms): 196 to 1,258 s each on 16 vCPUs (AMD EPYC, Intel Xeon).", "r²SCAN relaxation and single point of a guest at one site, in the DFT code, 5 runs (144 atoms): 3,158 to 4,410 s each on 16 vCPUs (AMD EPYC).", "PBEsol search for the perfect crystal's volume, in the DFT code (2 atoms): 7 s on 8 vCPUs (AMD EPYC).", "PBEsol single points on r²SCAN's structures, in the DFT code, 3 runs (144 atoms): 725 to 1,378 s each on 16 vCPUs (AMD EPYC, Intel Xeon).", "RPBE search for the perfect crystal's volume, in the DFT code (2 atoms): 9 s on 8 vCPUs (AMD EPYC).", "RPBE single points on r²SCAN's structures, in the DFT code, 3 runs (144 atoms): 653 to 870 s each on 16 vCPUs (AMD EPYC, Intel Xeon)."]}